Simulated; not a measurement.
{"formula": "FrPtIO6", "space_group": "P312", "property": "effective masses", "method": {"name": "r²SCAN without spin–orbit coupling or phonons, as the bare bands' conductivity masses, averaged over each edge's carriers at 300 K", "program": "The DFT code and BoltzTraP2 26.3.1"}, "notes": ["A carrier's mass is the harmonic mean over directions.", "The distance to the next band is the least at one k-point, among the states within 0.1 eV of the edge.", "Spin–orbit coupling on its heavy atoms can change the masses markedly.", "Coordinates of k are in the reciprocal axes of the conventional cell.", "The remaining notes are on the crystal's structure and ground state.", "Nearly all the compounds of Fr from which the hull is built are copies of like elements' compounds, so a missing competing phase is likelier than usual.", "In our tests on compounds of Rh, Ir, Pd, Pt or Au with oxygen or a halogen, the gap in r²SCAN was typically 30 to 50% narrower than HSE06's, which may itself be too wide.", "With spin–orbit coupling a gap in r²SCAN is usually too narrow, so it needn't be nearer the real one than the gap without."], "caution": "Some of these results are doubtful; see the notes after them.", "structure": {"cell": {"a": 5.195, "c": 7.032}, "sites": [["Fr", "1a", 0, 0, 0], ["Pt", "1d", "1/3", "2/3", 0.5], ["I", "1f", "2/3", "1/3", 0.5], ["O", "6l", 0.3765, 0.0144, 0.6522]], "relaxed_in": "r²SCAN", "starting_structure": "a guess, made by putting other elements into another crystal's structure, with its cell estimated from like compounds, by learned potentials and a fit to DFT's volumes"}, "values": {"electron_mass_mₑ": 1.8, "electron_masses_by_direction_mₑ": {"in the ab plane": 1.4, "along c": 4.8}, "electron_density_of_states_mass_mₑ": 2.9, "effective_density_of_conduction_states_at_300_K_per_cm3": 1.2e+20, "conduction_bottom_at": "near k = (0.33, 0.33, 0.12)", "distance_to_the_next_conduction_band_eV": 0.66, "hole_mass_mₑ": 13, "hole_masses_by_direction_mₑ": {"in the ab plane": 10, "along c": 29}, "hole_density_of_states_mass_mₑ": 23, "effective_density_of_valence_states_at_300_K_per_cm3": 2.8e+21, "valence_top_at": "M", "distance_to_the_next_valence_band_eV": 0.11}, "ground_state": {"method": "r²SCAN", "program": "dft", "energy_above_hull_meV_per_atom": 3, "magnetic_order": "none"}, "notes_on_the_results": {"on_the_method": {"known_error": "We have no test on bands as narrow as its holes', whose masses depend strongly on the functional, and whose real carriers often hop as small polarons."}}, "run_times": {"this_property": ["r²SCAN single point with band energies, 3 runs (9 atoms, 81 k-points): from 13 s (bands at 1 k-point) to 31 s (bands at 50 k-points) on 4 vCPUs (Intel Xeon), summing to 66 s.", "r²SCAN single point with band energies, 3 runs (9 atoms, 81 k-points): from 16 s (bands at 258 k-points) to 36 s (bands at 320 k-points) on 16 vCPUs (Intel Xeon), summing to 82 s.", "BoltzTraP2, band interpolation and Boltzmann transport (9 atoms, 5 bands, 286 irreducible k-points): 5 s on 4 vCPUs (AMD EPYC).", "Together these used 27 vCPU-minutes."]}}